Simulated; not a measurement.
{"material": "P-3m1 PtSe₂(0001) on P4₁2₁2 SiO₂(101)", "family": "metals on semiconductors and insulators", "design": {"substrate": "SiO2 P4_12_12", "film": "PtSe2", "fit": 1}, "method": "One abrupt interface between two stoichiometric slabs in vacuum, at 0 K, with the film strained to the substrate. Each crystal was relaxed beforehand in r²SCAN+rVV10 in VASP. The learned potential PET-MAD ranked its faces and endings, and with D3 chose the arrangement, and but for a ferromagnet set the film's thinning and inner displacements and each slab's far face, which DFT holds as they are. r²SCAN+rVV10 in our DFT code (PAW, 480 eV, dipole correction) relaxed up to 6 Å on each side of the interface, and the same atoms of each slab alone, for up to three pairs of endings. The values are those of the pair with the highest work of separation less what its two cuts cost in the potential. Band edges are those of the unstrained bulk crystals in HSE06, plus any spin–orbit shift from r²SCAN in VASP, lined up by the atoms' potentials in each slab's middle, and followed to the interface along any field there.", "check_against_measurements": {"summary": "The barriers were compared with published measurements on 249 pairs, whatever face was measured and with a pair's two barriers related by its measured gap, and were 0.45 eV off for electrons and 0.53 for holes (root mean square), with the largest misses on wide gaps. Their differences between two substrates under one metal beat predicting none, though for electrons only narrowly without the gaps of over 5 eV, but those between two metals on one substrate didn't: they were 0.44 eV off against 0.38, though 70% of those measured at 0.2 eV or more had the right sign. The works were compared with those of 62 pairs, mostly from liquid drops on ceramics or glass and then raised by 28% (the median by which the solid metals' calculated surface energies exceed their liquids' measured surface tensions), and were 0.76 J/m² too high on average, most of all on nitrides, SiC and diamond, and their differences were worse than predicting none (1.04 against 0.54 J/m²). The dipole is unchecked. Where two metals' barriers were calculated to differ by 0.65 eV or more, the measured difference was typically a third of that, so a ranking of metals is the calculation's, and may not hold in real contacts. The 25 electron barriers that were calculated at 0.6 eV or less, with 1.5 eV or more for holes, were 0.5 eV too low on average. About a fifth of the library was added after this comparison: most of its magnets, ordered alloys and semimetals, every crystal of over 24 atoms, and those with Pr, Nd or a noble gas. Eleven electron barriers with those metals, seven of them Cr's, were then 0.77 eV off, or 0.43 without Cr on BN, which was 2.2 eV too low. Three more were stopped unfinished.", "properties": {"electron barrier": {"bar": "missed, with an error in a change of substrate of 0.63 eV, against a bar of 0.40 and 1.31 for predicting no change", "least_change_taken_as_resolved": "0.65 eV"}, "hole barrier": {"bar": "missed, with an error in a change of substrate of 0.80 eV, against a bar of 0.40 and 1.71 for predicting no change", "least_change_taken_as_resolved": "0.8 eV"}}, "failed": {"a barrier's change between two metals on one substrate": "an error of 0.44 eV, against a bar of 0.40 and 0.38 for predicting no change", "work of separation": "an error in a change of 1.04 J/m², against a bar of 0.45 and 0.54 for predicting no change"}}, "known_limit": "Against measurements of liquid metals on crystals with a gap, this method's works of separation did worse than predicting no change. They are those of ideal, clean faces, and can be many times the measured ones, above all on diamond, SiC and nitrides.", "warnings": ["Nothing tests whether the two crystals would react, or whether this interface could be grown. Other faces, endings or oxygen contents can give very different values."], "caution": "Some of these results are doubtful; see the notes after them.", "substrate": {"formula": "SiO2", "space_group": "P4_12_12", "lattice_lengths_A": [4.954, 4.954, 6.855], "face": "(101)", "cells_in_the_ending": 1, "outer_planes_before_relaxing": "O, SiO at 1.5 Å, SiO₂ at 2.0 Å, SiO₂ at 2.5 Å", "hse06_gap_eV": 7.56, "spin_orbit_coupling_included": false, "bare_ionisation_energy_eV": 11.49, "bare_electron_affinity_eV": 3.93}, "film": {"formula": "PtSe2", "space_group": "P-3m1", "lattice_lengths_A": [3.73, 3.73, 5.346], "face": "(0001)", "cells_in_the_ending": 1, "outer_planes_before_relaxing": "Se, Pt at 1.3 Å, Se at 2.6 Å", "bare_work_function_eV": 4.94}, "fit": "7 cells of PtSe₂(0001) on 2 of SiO₂(101), with [1-540] along [1-1-1], in 83.8 Å² and 183 atoms; the film is strained by +0.4% and −1.1% in the plane and +0.6% along its normal", "values": {"electron_barrier_eV": 3.3, "hole_barrier_eV": 4.25, "work_of_separation_J_per_m2": 0.77, "shortest_distance_across_A": 2.11, "interface_dipole_eV": -2.3}, "standard_errors": {"electron_barrier_eV": 0.08, "hole_barrier_eV": 0.08}, "definitions": {"electron_barrier_eV": "The substrate's conduction edge less the Fermi level.", "hole_barrier_eV": "The Fermi level less the substrate's valence edge.", "work_of_separation_J_per_m2": "The energy to part the interface into two relaxed slabs, with the film still strained.", "shortest_distance_across_A": "The shortest distance between an atom of the substrate and one of the film.", "interface_dipole_eV": "How far joining raises the film's levels against the substrate's, from where a common vacuum level puts them.", "standard_errors": "Rough allowances for tied endings, a field in a slab or charge in r²SCAN's bands. They aren't statistical, and leave out the method's own error."}, "search": ["the learned potential PET-MAD, with D3's dispersion, relaxed 32 placings, and has a work of separation of 0.78 J/m² for this one", "SiO₂ ends, before relaxing and in one cell of its face, in O, SiO at 1.5 Å, SiO₂ at 2.0 Å, SiO₂ at 2.5 Å", "PtSe₂ ends, before relaxing and in one cell of its face, in Se, Pt at 1.3 Å, Se at 2.6 Å"], "other_endings": [], "bonding": "shortest distance across 2.11 Å (Se–O, the film's atom first); contacts within 1.17 times their covalent radii and 0.7 Å of both atoms' shortest: Se–O 1.2 per nm² at 2.11 Å, Se–Si 2.4 per nm² at 2.45–2.46 Å", "structure": {"cell_A": [[4.954, 8.458, 0.0], [-4.954, 8.458, 0.0], [0.0, 0.0, 48.0]], "symbols": "O Si O O Si O O Si O O Si O O Si O O Si O O Si O O Si O O Si O O Si O O Si O O Si O O Si O O Si O O Si O O Si O O Si O O Si O O Si O O Si O O Si O O Si O O Si O O Si O O Si O O Si O O Si O O Si O O Si O O Si O O Si O O Si O O Si O O Si O O Si O O Si O O Si O O Si O O Si O O Si O Se Pt Se Se Pt Se Se Pt Se Se Pt Se Se Pt Se Se Pt Se Se Pt Se Se Pt Se Se Pt Se Se Pt Se Se Pt Se Se Pt Se Se Pt Se Se Pt Se Se Pt Se Se Pt Se Se Pt Se Se Pt Se Se Pt Se Se Pt Se Se Pt Se", "substrate_atoms": 120, "positions_from_the_learned_potential_A": [[-1.05, 13.48, 6.76], [-0.75, 14.37, 7.98], [3.92, 7.58, 7.92], [0.82, 5.94, 8.52], [1.11, 2.04, 8.83], [-0.4, 10.09, 8.73], [-2.84, 9.31, 8.73], [-1.32, 8.71, 8.96], [-1.63, 13.92, 9.34], [1.57, 3.47, 9.18], [1.78, 5.12, 9.47], [3.79, 8.3, 10.51], [1.32, 5.32, 11.0], [-0.97, 8.78, 12.04], [-1.3, 10.36, 12.05], [-4.38, 8.53, 12.47], [0.96, 4.87, 12.49], [-0.57, 12.84, 12.58], [1.91, 3.65, 12.95], [-1.51, 11.62, 13.04], [3.05, 7.95, 13.06], [1.17, 6.13, 13.46], [1.51, 7.71, 13.49], [-1.17, 11.14, 14.55], [1.3, 8.24, 15.0], [-0.96, 11.68, 16.06], [-1.3, 13.25, 16.08], [0.57, 2.98, 16.49], [0.96, 7.77, 16.5], [-0.57, 15.74, 16.59], [1.91, 6.55, 16.97], [3.44, 6.06, 17.06], [-1.91, 10.85, 17.07], [-3.78, 9.03, 17.48], [-3.44, 10.61, 17.5], [-1.17, 14.05, 18.57], [1.3, 2.69, 19.01], [-0.96, 14.58, 20.07], [3.65, 7.7, 20.1], [0.57, 5.88, 20.5], [0.96, 2.21, 20.52], [-0.57, 10.18, 20.61], [-3.05, 9.45, 20.98], [-1.51, 8.96, 21.08], [3.05, 5.29, 21.09], [1.17, 3.46, 21.5], [1.51, 5.03, 21.52], [-1.21, 8.61, 22.61], [1.36, 5.42, 23.09], [-0.63, 9.04, 24.03], [-0.69, 10.63, 24.35], [-4.08, 8.29, 24.22], [1.23, 4.95, 24.63], [-0.12, 13.08, 25.15], [-2.6, 12.31, 25.07], [-1.1, 11.81, 25.38], [3.31, 7.74, 24.96], [1.28, 6.29, 25.51], [1.72, 7.83, 25.28], [-3.61, 8.13, 26.8], [-1.05, 5.02, 6.76], [-0.75, 5.91, 7.98], [-1.03, 7.58, 7.92], [0.82, 14.4, 8.52], [1.11, 10.5, 8.83], [-0.4, 1.63, 8.73], [2.12, 9.31, 8.73], [3.64, 8.71, 8.96], [-1.63, 5.47, 9.34], [1.57, 11.93, 9.18], [1.78, 13.58, 9.47], [-1.16, 8.3, 10.51], [1.32, 13.77, 11.0], [3.99, 8.78, 12.04], [3.65, 10.36, 12.05], [0.57, 8.53, 12.47], [0.96, 13.33, 12.49], [-0.57, 4.38, 12.58], [1.91, 12.1, 12.95], [-1.51, 3.16, 13.04], [-1.91, 7.95, 13.06], [1.17, 14.59, 13.46], [-3.44, 7.71, 13.49], [-1.17, 2.69, 14.55], [-3.65, 8.24, 15.0], [-0.96, 3.22, 16.06], [-1.3, 4.8, 16.08], [0.57, 11.44, 16.49], [-3.99, 7.77, 16.5], [-0.57, 7.28, 16.59], [-3.05, 6.55, 16.97], [-1.51, 6.06, 17.06], [3.05, 10.85, 17.07], [1.17, 9.03, 17.48], [1.51, 10.61, 17.5], [-1.17, 5.59, 18.57], [1.3, 11.14, 19.01], [-0.96, 6.12, 20.07], [-1.3, 7.7, 20.1], [0.57, 14.34, 20.5], [0.96, 10.67, 20.52], [-0.57, 1.73, 20.61], [1.91, 9.45, 20.98], [3.44, 8.96, 21.08], [-1.91, 5.29, 21.09], [1.19, 11.92, 21.49], [1.51, 13.49, 21.5], [3.82, 8.67, 22.61], [1.26, 13.9, 23.04], [4.28, 8.74, 24.15], [-0.85, 1.74, 24.87], [0.89, 8.5, 24.06], [1.35, 13.4, 24.55], [-0.2, 4.27, 24.93], [2.23, 12.05, 24.77], [-1.28, 3.19, 25.39], [-1.56, 8.34, 25.14], [-2.91, 6.14, 25.36], [-3.05, 7.76, 25.37], [1.37, 8.76, 26.54], [3.9, 10.2, 41.24], [0.37, 3.35, 39.93], [-3.87, 9.78, 38.63], [3.93, 10.18, 35.92], [0.4, 3.33, 34.61], [-3.84, 9.76, 33.3], [-0.93, 1.69, 30.66], [0.42, 3.31, 29.37], [-3.84, 9.63, 28.03], [-3.18, 7.78, 41.24], [-1.75, 9.39, 39.93], [-1.04, 7.37, 38.63], [-3.14, 7.76, 35.92], [-1.72, 9.37, 34.61], [-1.01, 7.35, 33.3], [-2.84, 7.73, 30.68], [-1.68, 9.36, 29.22], [-0.91, 7.3, 28.05], [3.19, 6.57, 41.24], [4.61, 8.18, 39.93], [0.38, 14.62, 38.63], [3.23, 6.55, 35.92], [4.65, 8.16, 34.61], [0.41, 14.6, 33.3], [3.29, 6.49, 30.69], [-0.19, 16.56, 29.52], [0.38, 14.58, 28.13], [1.07, 12.61, 41.24], [-2.46, 5.76, 39.93], [-1.75, 3.74, 38.63], [1.1, 12.59, 35.92], [-2.43, 5.74, 34.61], [-1.71, 3.72, 33.3], [1.15, 12.51, 30.51], [-2.39, 5.75, 29.3], [-1.59, 3.59, 27.81], [-2.47, 11.41, 41.24], [-1.05, 13.01, 39.93], [-0.33, 10.99, 38.63], [-2.43, 11.39, 35.92], [-1.01, 12.99, 34.61], [-0.3, 10.97, 33.3], [-2.47, 11.31, 30.6], [-1.02, 12.95, 29.31], [-0.49, 11.1, 27.65], [0.36, 8.99, 41.24], [1.78, 10.6, 39.93], [2.5, 8.58, 38.63], [0.4, 8.97, 35.92], [1.82, 10.58, 34.61], [2.53, 8.56, 33.3], [0.46, 9.08, 30.54], [1.93, 10.51, 29.2], [2.59, 8.46, 28.05], [-0.35, 5.36, 41.24], [1.08, 6.97, 39.93], [1.79, 4.95, 38.63], [-0.31, 5.34, 35.92], [1.11, 6.95, 34.61], [1.82, 4.93, 33.3], [-0.33, 5.43, 30.71], [1.15, 6.95, 29.41], [1.8, 4.93, 28.13]], "relaxed_positions_A": [[-1.05, 13.48, 6.76], [-0.75, 14.37, 7.98], [3.92, 7.58, 7.92], [0.82, 5.94, 8.52], [1.11, 2.04, 8.83], [-0.4, 10.09, 8.73], [-2.84, 9.31, 8.73], [-1.32, 8.71, 8.96], [-1.63, 13.92, 9.34], [1.57, 3.47, 9.18], [1.78, 5.12, 9.47], [3.79, 8.3, 10.51], [1.32, 5.32, 11.0], [-0.97, 8.78, 12.04], [-1.3, 10.36, 12.05], [-4.38, 8.53, 12.47], [0.96, 4.87, 12.49], [-0.57, 12.84, 12.58], [1.91, 3.65, 12.95], [-1.51, 11.62, 13.04], [3.05, 7.95, 13.06], [1.17, 6.13, 13.46], [1.51, 7.71, 13.49], [-1.17, 11.14, 14.55], [1.3, 8.24, 15.0], [-0.96, 11.68, 16.06], [-1.3, 13.25, 16.08], [0.57, 2.98, 16.49], [0.96, 7.77, 16.5], [-0.57, 15.74, 16.59], [1.91, 6.55, 16.97], [3.44, 6.06, 17.06], [-1.91, 10.85, 17.07], [-3.78, 9.03, 17.48], [-3.44, 10.61, 17.5], [-1.17, 14.05, 18.57], [1.3, 2.69, 19.01], [-0.96, 14.58, 20.07], [3.65, 7.7, 20.1], [0.57, 5.88, 20.5], [0.96, 2.21, 20.52], [-0.57, 10.18, 20.61], [-3.05, 9.45, 20.98], [-1.51, 8.96, 21.08], [3.05, 5.29, 21.09], [1.17, 3.47, 21.48], [1.52, 5.04, 21.54], [-1.24, 8.61, 22.6], [1.37, 5.43, 23.09], [-0.64, 9.03, 24.04], [-0.68, 10.64, 24.36], [-4.12, 8.19, 24.27], [1.24, 4.95, 24.64], [-0.07, 13.07, 25.17], [-2.56, 12.35, 25.09], [-1.06, 11.82, 25.39], [3.23, 7.72, 24.96], [1.21, 6.29, 25.51], [1.64, 7.84, 25.28], [-3.53, 8.06, 26.87], [-1.05, 5.02, 6.76], [-0.75, 5.91, 7.98], [-1.03, 7.58, 7.92], [0.82, 14.4, 8.52], [1.11, 10.5, 8.83], [-0.4, 1.63, 8.73], [2.12, 9.31, 8.73], [3.64, 8.71, 8.96], [-1.63, 5.47, 9.34], [1.57, 11.93, 9.18], [1.78, 13.58, 9.47], [-1.16, 8.3, 10.51], [1.32, 13.77, 11.0], [3.99, 8.78, 12.04], [3.65, 10.36, 12.05], [0.57, 8.53, 12.47], [0.96, 13.33, 12.49], [-0.57, 4.38, 12.58], [1.91, 12.1, 12.95], [-1.51, 3.16, 13.04], [-1.91, 7.95, 13.06], [1.17, 14.59, 13.46], [-3.44, 7.71, 13.49], [-1.17, 2.69, 14.55], [-3.65, 8.24, 15.0], [-0.96, 3.22, 16.06], [-1.3, 4.8, 16.08], [0.57, 11.44, 16.49], [-3.99, 7.77, 16.5], [-0.57, 7.28, 16.59], [-3.05, 6.55, 16.97], [-1.51, 6.06, 17.06], [3.05, 10.85, 17.07], [1.17, 9.03, 17.48], [1.51, 10.61, 17.5], [-1.17, 5.59, 18.57], [1.3, 11.14, 19.01], [-0.96, 6.12, 20.07], [-1.3, 7.7, 20.1], [0.57, 14.34, 20.5], [0.96, 10.67, 20.52], [-0.57, 1.73, 20.61], [1.91, 9.45, 20.98], [3.44, 8.96, 21.08], [-1.91, 5.29, 21.09], [1.18, 11.92, 21.48], [1.51, 13.49, 21.51], [3.83, 8.64, 22.6], [1.24, 13.9, 23.03], [4.26, 8.68, 24.16], [-0.84, 1.7, 24.85], [0.86, 8.46, 23.99], [1.4, 13.38, 24.55], [-0.16, 4.21, 24.89], [2.27, 12.01, 24.69], [-1.27, 3.15, 25.36], [-1.59, 8.35, 25.12], [-2.82, 6.09, 25.35], [-3.05, 7.71, 25.42], [1.22, 8.78, 26.49], [3.88, 10.29, 41.26], [0.35, 3.44, 39.95], [-3.89, 9.88, 38.65], [3.91, 10.27, 35.94], [0.38, 3.42, 34.63], [-3.86, 9.86, 33.32], [-1.09, 1.84, 30.65], [0.37, 3.43, 29.4], [-3.91, 9.86, 28.11], [-3.2, 7.87, 41.26], [-1.78, 9.48, 39.95], [-1.06, 7.46, 38.65], [-3.16, 7.85, 35.94], [-1.74, 9.46, 34.63], [-1.03, 7.44, 33.32], [-2.94, 7.88, 30.71], [-1.75, 9.5, 29.27], [-0.97, 7.45, 28.06], [3.17, 6.66, 41.26], [4.59, 8.27, 39.95], [0.35, 14.71, 38.65], [3.21, 6.64, 35.94], [4.63, 8.25, 34.63], [0.39, 14.69, 33.32], [3.25, 6.61, 30.74], [-0.28, 16.72, 29.56], [0.33, 14.76, 28.12], [1.05, 12.71, 41.26], [-2.48, 5.85, 39.95], [-1.77, 3.83, 38.65], [1.08, 12.69, 35.94], [-2.45, 5.83, 34.63], [-1.73, 3.82, 33.32], [1.12, 12.65, 30.5], [-2.45, 5.92, 29.33], [-1.6, 3.69, 27.73], [-2.49, 11.5, 41.26], [-1.07, 13.1, 39.95], [-0.35, 11.08, 38.65], [-2.46, 11.48, 35.94], [-1.03, 13.08, 34.63], [-0.32, 11.06, 33.32], [-2.51, 11.44, 30.66], [-1.05, 13.1, 29.35], [-0.51, 11.19, 27.71], [0.34, 9.08, 41.26], [1.76, 10.69, 39.95], [2.48, 8.67, 38.65], [0.37, 9.06, 35.94], [1.8, 10.67, 34.63], [2.51, 8.65, 33.32], [0.43, 9.21, 30.53], [1.88, 10.66, 29.15], [2.61, 8.58, 28.06], [-0.37, 5.46, 41.26], [1.05, 7.06, 39.95], [1.77, 5.04, 38.65], [-0.33, 5.44, 35.94], [1.09, 7.04, 34.63], [1.8, 5.02, 33.32], [-0.4, 5.53, 30.68], [1.11, 7.08, 29.41], [1.78, 5.04, 28.16]], "largest_force_eV_per_A": 0.075}, "notes_on_the_results": {"warnings": ["The slab of SiO₂ carries a field, by which its levels are put 0.53 eV higher at the interface than in its middle. The values are less sure for that.", "Alone, the slab of SiO₂ has states deep in its gap, as a face that isn't fully reconstructed does. Its bare levels, the dipole and the work may therefore be far from a real surface's."]}, "run_times": ["structure search with the learned potential PET-MAD and D3 (183 atoms): 625 s on 16 vCPUs (AMD EPYC).", "r²SCAN+rVV10 potentials and edges of a bulk crystal in our DFT code (12 atoms): 4 s on 16 vCPUs (AMD EPYC).", "HSE06 band edges of a bulk crystal in our DFT code (12 atoms): 8 s on 16 vCPUs (AMD EPYC).", "r²SCAN+rVV10 relaxation of a slab in our DFT code, 3 runs (63 to 183 atoms): 38 to 946 s each on 16 vCPUs (AMD EPYC, Intel Xeon).", "r²SCAN+rVV10 single point of a slab in our DFT code, 3 runs (63 to 183 atoms): 76 to 577 s each on 16 vCPUs (AMD EPYC, Intel Xeon)."]}